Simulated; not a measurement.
{"formula": "Sc6PoO12", "space_group": "R-3", "property": "Bader charges", "method": {"name": "r²SCAN, with Bader's analysis of the density", "program": "our DFT code", "known_error": "In our tests on over 100 crystals, our DFT code's and VASP's mean charges of an element differed by 0.01 e in the median, and by about 0.3 e at most, in perchlorates, where our DFT code's match a calculation with all the electrons."}, "notes": ["Sites are numbered by element in the order of the structure's list, and are given only where an element's atoms differ by 0.05 e or more.", "A Bader charge is not an oxidation state: in a salt it's usually smaller, and in an alloy it also counts how the atoms share the space.", "Our own script averages the atoms' charges, and gives any maximum of the density on a bond between two like atoms of a non-metal or metalloid to those atoms.", "The values leave out spin–orbit coupling.", "The remaining notes are on the crystal's structure and ground state.", "Nearly all the compounds of Po from which the hull is built are copies of like elements' compounds, so a missing competing phase is likelier than usual."], "caution": "The crystal's structure or ground state is in some doubt; see the notes after the results.", "structure": {"cell": {"a": 9.371, "c": 8.793}, "sites": [["Sc", "18f", 0.0301, 0.2456, 0.6379], ["Po", "3a", 0, 0, 0], ["O", "18f", 0.0238, 0.195, 0.8787], ["O", "18f", 0.0234, 0.2153, 0.3939]], "relaxed_in": "r²SCAN", "starting_structure": "a guess, made by putting other elements into another crystal's structure, with its cell estimated from like compounds, by learned potentials and a fit to DFT's volumes"}, "values": {"mean_charges_e": {"Sc": 2.12, "Po": 3.06, "O": -1.31}, "charges_of_unlike_sites_e": {"O1": -1.26, "O2": -1.37}, "mean_basin_volumes_Å3": {"Sc": 8.5, "Po": 11.5, "O": 13.3}}, "ground_state": {"method": "r²SCAN", "program": "our DFT code", "energy_above_hull_meV_per_atom": 14, "magnetic_order": "none"}, "notes_on_the_results": {"notes": ["The remaining notes are on the crystal's structure and ground state.", "Spin–orbit coupling narrows the gap in r²SCAN little, if at all. In our tests on such compounds of Pb, Bi or Po, that gap was typically 20 to 30% narrower than HSE06's, which may itself be too wide."]}, "run_times": {"this_property": ["Our DFT code, r²SCAN single point with Bader charges (19 atoms, 160 k-points): 25 s on 4 vCPUs (Intel Xeon)."]}}